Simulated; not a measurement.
{"material": "P6/mmm BaAg₅(11-21) on F-43m BeSe(110)", "family": "metals on semiconductors and insulators", "design": {"substrate": "BeSe", "film": "BaAg5", "fit": 1}, "method": "One abrupt interface between two stoichiometric slabs in vacuum, at 0 K, with the film strained to the substrate. Indices are on the axes of each space group's standard setting. Each crystal was relaxed beforehand in r²SCAN+rVV10 in VASP. The learned potential PET-MAD ranked its faces and endings, and with D3 chose the arrangement, and but for magnetic metals and some other magnets set the film's thinning and inner displacements and each slab's far face, which DFT holds as they are. r²SCAN+rVV10 in our DFT code (PAW, 480 eV, dipole correction) relaxed up to 6 Å on each side of the interface, and the same atoms of each slab alone, for up to three pairs of endings. The values are those of the pair with the highest work of separation less the cost of its two cuts, which is the potential's less what the bare slabs gain in DFT. Band edges are those of the unstrained bulk crystals in HSE06, plus any spin–orbit shift from r²SCAN in VASP, lined up by the atoms' potentials in each slab's middle, and followed to the interface along any field there.", "check_against_measurements": {"summary": "The barriers were compared with published measurements on 249 pairs, whatever face was measured and with a pair's two barriers related by its measured gap, and were 0.45 eV off for electrons and 0.53 for holes (root mean square), with the largest misses on wide gaps. Their differences between two substrates under one metal beat predicting none, though for electrons only narrowly without the gaps of over 5 eV, but those between two metals on one substrate didn't: they were 0.44 eV off against 0.38, though 70% of those measured at 0.2 eV or more had the right sign. The works were compared with those of 62 pairs, mostly from liquid drops on ceramics or glass and then raised by 28% (the median by which the solid metals' calculated surface energies exceed their liquids' measured surface tensions), and were 0.76 J/m² too high on average, most of all on nitrides, SiC and diamond, and their differences were worse than predicting none (1.04 against 0.54 J/m²). The dipole is unchecked. Where two metals' barriers were calculated to differ by 0.65 eV or more, the measured difference was typically a third of that, so a ranking of metals is the calculation's, and may not hold in real contacts. The 25 electron barriers that were calculated at 0.6 eV or less, with 1.5 eV or more for holes, were 0.5 eV too low on average. About a fifth of the library was added after this comparison: most of its magnets, ordered alloys and semimetals, every crystal of over 24 atoms, and those with Pr, Nd or a noble gas. Eleven electron barriers with those metals, seven of them Cr's, were then 0.77 eV off, or 0.43 without Cr on BN, which was 2.2 eV too low. Three more were stopped unfinished.", "properties": {"electron barrier": {"bar": "missed, with an error in a change of substrate of 0.63 eV, against a bar of 0.40 and 1.31 for predicting no change", "least_change_taken_as_resolved": "0.65 eV"}, "hole barrier": {"bar": "missed, with an error in a change of substrate of 0.80 eV, against a bar of 0.40 and 1.71 for predicting no change", "least_change_taken_as_resolved": "0.8 eV"}}, "failed": {"a barrier's change between two metals on one substrate": "an error of 0.44 eV, against a bar of 0.40 and 0.38 for predicting no change", "work of separation": "an error in a change of 1.04 J/m², against a bar of 0.45 and 0.54 for predicting no change"}}, "known_limit": "Against measurements of liquid metals on crystals with a gap, this method's works of separation did worse than predicting no change. They are those of ideal, clean faces, and can be many times the measured ones, above all on diamond, SiC and nitrides. Our DFT code often warns that a k-mesh, which is shifted off Γ, lacks the crystal's symmetry. For 107 bulk crystals with that warning, the HSE06 gaps were within 0.1 eV of VASP's. Its effect on the slabs is untested.", "warnings": ["Nothing tests how far the two crystals would react in time, or whether this interface could be grown. Other faces, endings or oxygen contents can give very different values."], "substrate": {"formula": "BeSe", "space_group": "F-43m", "lattice_lengths_A": [5.156, 5.156, 5.156], "face": "(110)", "cells_in_the_ending": 1, "outer_planes_before_relaxing": "BeSe, BeSe at 1.8 Å", "on_the_relaxed_bare_face": "each element's outermost atom lies at a depth of 0.0 Å for Se and 0.5 Å for Be", "hse06_gap_eV": 3.34, "r2scan_rvv10_gap_without_spin_orbit_coupling_eV": 3.06, "spin_orbit_coupling_included": true, "bare_ionisation_energy_eV": 6.39, "bare_electron_affinity_eV": 3.05}, "film": {"formula": "BaAg5", "space_group": "P6/mmm", "lattice_lengths_A": [5.825, 5.825, 4.541], "face": "(11-21)", "cells_in_the_ending": 1, "outer_planes_before_relaxing": "BaAg₄, Ag at 1.2 Å, BaAg₄ at 2.5 Å", "on_the_relaxed_bare_face": "each element's outermost atom lies at a depth of 0.0 Å for Ba and 0.2 Å for Ag", "note": "The lattice lengths are the unstrained crystal's, and the bare levels the strained film's.", "bare_work_function_eV": 3.34}, "fit": "2 cells of BaAg₅(11-21) on 6 of BeSe(110), with [1-100] along [001], in 112.8 Å² and 180 atoms; the film is strained by +2.2% and +1.4% in the plane and −1.5% along its normal", "values": {"electron_barrier_eV": 1.61, "hole_barrier_eV": 1.73, "work_of_separation_J_per_m2": 0.65, "shortest_distance_across_A": 2.46, "interface_dipole_eV": -1.32}, "standard_errors": {}, "definitions": {"electron_barrier_eV": "The substrate's conduction edge less the Fermi level.", "hole_barrier_eV": "The Fermi level less the substrate's valence edge.", "work_of_separation_J_per_m2": "The energy to part the interface into two relaxed slabs, with the film still strained.", "shortest_distance_across_A": "The shortest distance between an atom of the substrate and one of the film.", "interface_dipole_eV": "How far joining raises the film's levels against the substrate's, from where a common vacuum level puts them."}, "search": ["the learned potential PET-MAD, with D3's dispersion, relaxed 32 placings of 2 pairs of endings, and has a work of separation of 0.68 J/m² for this one", "BeSe ends, before relaxing and in one cell of its face, in BeSe, BeSe at 1.8 Å", "BaAg₅ ends, before relaxing and in one cell of its face, in BaAg₄, Ag at 1.2 Å, BaAg₄ at 2.5 Å"], "other_endings": ["in the same DFT with BaAg₅ ending in Ag, BaAg₄ at 1.2 Å, Ag at 2.5 Å, which ranks 0.08 J/m² behind: electron barrier 0.97 eV, hole barrier 2.36 eV, dipole −0.66 eV and work of separation 0.56 J/m², with a bare work function of 3.37 eV for BaAg₅ and Ag–Be nearest across (its joined cell's furthest atom, of Be, moved 0.72 Å)"], "bonding": "shortest distance across 2.46 Å (Ag–Be, the film's atom first); contacts within 1.17 times their covalent radii and 0.7 Å of both atoms' shortest: Ag–Be 7.1 per nm² at 2.46–2.79 Å, Ag–Se 4.4 per nm² at 2.70–3.05 Å, Ba–Se 3.5 per nm² at 2.99–3.52 Å, Ba–Be 0.9 per nm² at 3.31 Å", "structure": {"cell_A": [[0.0, 10.311, 0.0], [-10.936, 0.0, 0.0], [0.0, 0.0, 43.2]], "symbols": "Be Se Be Se Be Se Be Se Be Se Be Se Be Se Be Se Be Se Be Se Be Se Be Se Be Se Be Se Be Se Be Se Be Se Be Se Be Se Be Se Be Se Be Se Be Se Be Se Be Se Be Se Be Se Be Se Be Se Be Se Be Se Be Se Be Se Be Se Be Se Be Se Be Se Be Se Be Se Be Se Be Se Be Se Be Se Be Se Be Se Be Se Be Se Be Se Be Se Be Se Be Se Be Se Be Se Be Se Be Se Be Se Be Se Be Se Be Se Be Se Ag Ba Ag Ag Ag Ag Ag Ba Ag Ag Ag Ag Ag Ba Ag Ag Ag Ag Ag Ba Ag Ag Ag Ag Ag Ba Ag Ag Ag Ag Ag Ba Ag Ag Ag Ag Ag Ba Ag Ag Ag Ag Ag Ba Ag Ag Ag Ag Ag Ba Ag Ag Ag Ag Ag Ba Ag Ag Ag Ag", "substrate_atoms": 120, "positions_from_the_learned_potential_A": [[-5.47, 2.21, 7.6], [-7.29, 1.21, 7.05], [-7.29, 0.01, 8.93], [-5.47, 3.87, 8.99], [-5.47, 2.57, 10.82], [-7.29, 1.28, 10.8], [-7.29, 0.0, 12.62], [-5.47, 3.87, 12.62], [-5.47, 2.58, 14.44], [-7.29, 1.29, 14.44], [-7.29, 0.0, 16.27], [-5.47, 3.87, 16.27], [-5.47, 2.58, 18.09], [-7.29, 1.29, 18.09], [-7.3, 10.3, 19.89], [-5.48, 3.89, 19.9], [-5.47, 2.58, 21.67], [-7.29, 1.3, 21.76], [-7.24, 10.03, 23.26], [-5.53, 3.76, 23.55], [-5.47, 7.36, 7.6], [-7.29, 6.36, 7.05], [-7.29, 5.17, 8.93], [-5.47, 9.03, 8.99], [-5.47, 7.73, 10.82], [-7.29, 6.44, 10.8], [-7.29, 5.16, 12.62], [-5.47, 9.02, 12.62], [-5.47, 7.73, 14.44], [-7.29, 6.44, 14.44], [-7.29, 5.16, 16.27], [-5.47, 9.02, 16.27], [-5.47, 7.73, 18.09], [-7.29, 6.44, 18.09], [-7.29, 5.17, 19.89], [-5.47, 9.02, 19.92], [-5.42, 7.72, 21.72], [-7.28, 6.5, 21.73], [-7.28, 5.12, 23.4], [-5.38, 8.94, 23.62], [-1.82, 2.21, 7.6], [-3.64, 1.21, 7.05], [-3.64, 0.01, 8.93], [-1.82, 3.87, 8.99], [-1.82, 2.57, 10.82], [-3.64, 1.28, 10.8], [-3.65, 0.0, 12.62], [-1.82, 3.87, 12.62], [-1.82, 2.58, 14.44], [-3.65, 1.29, 14.44], [-3.65, 0.0, 16.27], [-1.82, 3.87, 16.27], [-1.82, 2.58, 18.09], [-3.65, 1.29, 18.09], [-3.65, 10.3, 19.87], [-1.82, 3.89, 19.89], [-1.83, 2.55, 21.63], [-3.67, 1.31, 21.67], [-3.62, 10.31, 23.39], [-1.85, 3.64, 23.56], [-1.82, 7.36, 7.6], [-3.64, 6.36, 7.05], [-3.64, 5.17, 8.93], [-1.82, 9.03, 8.99], [-1.82, 7.73, 10.82], [-3.64, 6.44, 10.8], [-3.65, 5.16, 12.62], [-1.82, 9.02, 12.62], [-1.82, 7.73, 14.44], [-3.65, 6.44, 14.44], [-3.65, 5.16, 16.27], [-1.82, 9.02, 16.27], [-1.82, 7.73, 18.09], [-3.65, 6.44, 18.09], [-3.65, 5.16, 19.91], [-1.83, 9.02, 19.88], [-1.84, 7.72, 21.64], [-3.64, 6.4, 21.8], [-3.65, 4.94, 23.51], [-1.78, 9.08, 23.38], [-9.11, 2.21, 7.6], [-10.93, 1.21, 7.05], [-10.93, 0.01, 8.93], [-9.11, 3.87, 8.99], [-9.11, 2.57, 10.82], [-10.94, 1.28, 10.8], [-10.94, 0.0, 12.62], [-9.11, 3.87, 12.62], [-9.11, 2.58, 14.44], [-10.94, 1.29, 14.44], [-10.94, 0.0, 16.27], [-9.11, 3.87, 16.27], [-9.11, 2.58, 18.09], [-10.94, 1.29, 18.09], [-10.93, 10.31, 19.88], [-9.1, 3.89, 19.89], [-9.12, 2.61, 21.68], [-10.92, 1.32, 21.7], [-10.91, 10.28, 23.42], [-9.17, 3.92, 23.48], [-9.11, 7.36, 7.6], [-10.93, 6.36, 7.05], [-10.93, 5.17, 8.93], [-9.11, 9.03, 8.99], [-9.11, 7.73, 10.82], [-10.94, 6.44, 10.8], [-10.94, 5.16, 12.62], [-9.11, 9.02, 12.62], [-9.11, 7.73, 14.44], [-10.94, 6.44, 14.44], [-10.94, 5.16, 16.27], [-9.11, 9.02, 16.27], [-9.11, 7.73, 18.09], [-10.94, 6.44, 18.09], [-10.93, 5.17, 19.9], [-9.12, 9.01, 19.93], [-9.14, 7.73, 21.74], [-0.03, 6.45, 21.77], [-0.14, 5.01, 23.45], [-9.11, 8.97, 23.62], [-3.46, 8.16, 36.15], [-6.89, 8.16, 35.52], [-6.89, 4.69, 35.3], [-6.89, 1.32, 35.3], [-9.64, 5.52, 35.26], [-9.65, 0.49, 35.26], [-10.35, 8.16, 34.2], [-2.96, 8.16, 32.89], [-8.42, 9.83, 32.93], [-8.42, 6.49, 32.93], [-5.72, 5.58, 32.91], [-5.72, 0.43, 32.91], [-6.46, 8.16, 31.75], [-10.0, 8.16, 30.53], [-4.53, 9.88, 30.53], [-4.53, 6.44, 30.53], [-7.27, 0.43, 30.53], [-7.27, 5.58, 30.53], [-2.59, 8.17, 29.39], [-6.2, 8.07, 28.26], [-6.06, 4.73, 28.17], [-6.01, 1.14, 28.14], [-8.84, 5.59, 28.13], [-8.81, 0.42, 28.16], [-9.48, 8.19, 27.05], [-7.6, 2.92, 25.88], [-7.45, 9.92, 25.85], [-7.59, 6.39, 25.67], [-4.93, 5.52, 25.7], [-10.39, 5.89, 25.67], [-8.92, 3.0, 36.15], [-1.42, 3.0, 35.52], [-1.42, 9.84, 35.3], [-1.42, 6.48, 35.3], [-4.17, 0.36, 35.26], [-4.18, 5.65, 35.26], [-4.88, 3.0, 34.2], [-8.43, 3.0, 32.89], [-2.96, 4.67, 32.93], [-2.95, 1.34, 32.93], [-0.25, 0.42, 32.91], [-0.25, 5.58, 32.91], [-0.99, 3.0, 31.75], [-4.53, 3.0, 30.53], [-10.0, 4.72, 30.53], [-10.0, 1.28, 30.53], [-1.8, 5.58, 30.53], [-1.8, 0.43, 30.53], [-8.03, 2.99, 29.33], [-0.57, 3.02, 27.95], [-0.62, 9.82, 28.14], [-0.66, 6.53, 28.07], [-3.26, 0.56, 28.11], [-3.35, 5.55, 28.17], [-3.99, 3.05, 26.98], [-2.94, 8.27, 26.02], [-2.13, 5.2, 25.71], [-2.07, 1.26, 25.34], [-10.39, 0.41, 25.79], [-4.8, 0.74, 25.61]], "relaxed_positions_A": [[-5.47, 2.21, 7.6], [-7.29, 1.21, 7.05], [-7.29, 0.01, 8.93], [-5.47, 3.87, 8.99], [-5.47, 2.57, 10.82], [-7.29, 1.28, 10.8], [-7.29, 0.0, 12.62], [-5.47, 3.87, 12.62], [-5.47, 2.58, 14.44], [-7.29, 1.29, 14.44], [-7.29, 0.0, 16.27], [-5.47, 3.87, 16.27], [-5.47, 2.58, 18.09], [-7.29, 1.29, 18.09], [-7.29, 10.29, 19.91], [-5.47, 3.87, 19.91], [-5.47, 2.55, 21.7], [-7.29, 1.26, 21.76], [-7.22, 10.04, 23.35], [-5.52, 3.73, 23.58], [-5.47, 7.36, 7.6], [-7.29, 6.36, 7.05], [-7.29, 5.17, 8.93], [-5.47, 9.03, 8.99], [-5.47, 7.73, 10.82], [-7.29, 6.44, 10.8], [-7.29, 5.16, 12.62], [-5.47, 9.02, 12.62], [-5.47, 7.73, 14.44], [-7.29, 6.44, 14.44], [-7.29, 5.16, 16.27], [-5.47, 9.02, 16.27], [-5.47, 7.73, 18.09], [-7.29, 6.44, 18.09], [-7.29, 5.16, 19.91], [-5.46, 9.0, 19.91], [-5.41, 7.7, 21.73], [-7.27, 6.48, 21.73], [-7.26, 5.1, 23.41], [-5.37, 8.91, 23.61], [-1.82, 2.21, 7.6], [-3.64, 1.21, 7.05], [-3.64, 0.01, 8.93], [-1.82, 3.87, 8.99], [-1.82, 2.57, 10.82], [-3.64, 1.28, 10.8], [-3.65, 0.0, 12.62], [-1.82, 3.87, 12.62], [-1.82, 2.58, 14.44], [-3.65, 1.29, 14.44], [-3.65, 0.0, 16.27], [-1.82, 3.87, 16.27], [-1.82, 2.58, 18.09], [-3.65, 1.29, 18.09], [-3.65, 10.29, 19.88], [-1.81, 3.87, 19.9], [-1.82, 2.53, 21.66], [-3.66, 1.29, 21.68], [-3.63, 10.3, 23.43], [-1.86, 3.64, 23.58], [-1.82, 7.36, 7.6], [-3.64, 6.36, 7.05], [-3.64, 5.17, 8.93], [-1.82, 9.03, 8.99], [-1.82, 7.73, 10.82], [-3.64, 6.44, 10.8], [-3.65, 5.16, 12.62], [-1.82, 9.02, 12.62], [-1.82, 7.73, 14.44], [-3.65, 6.44, 14.44], [-3.65, 5.16, 16.27], [-1.82, 9.02, 16.27], [-1.82, 7.73, 18.09], [-3.65, 6.44, 18.09], [-3.64, 5.15, 19.92], [-1.83, 9.01, 19.88], [-1.83, 7.7, 21.67], [-3.63, 6.38, 21.79], [-3.66, 4.95, 23.55], [-1.77, 9.07, 23.38], [-9.11, 2.21, 7.6], [-10.93, 1.21, 7.05], [-10.93, 0.01, 8.93], [-9.11, 3.87, 8.99], [-9.11, 2.57, 10.82], [-10.94, 1.28, 10.8], [-10.94, 0.0, 12.62], [-9.11, 3.87, 12.62], [-9.11, 2.58, 14.44], [-10.94, 1.29, 14.44], [-10.94, 0.0, 16.27], [-9.11, 3.87, 16.27], [-9.11, 2.58, 18.09], [-10.94, 1.29, 18.09], [-10.93, 10.3, 19.91], [-9.1, 3.87, 19.89], [-9.11, 2.58, 21.69], [-10.91, 1.3, 21.72], [-10.9, 10.29, 23.48], [-9.16, 3.92, 23.46], [-9.11, 7.36, 7.6], [-10.93, 6.36, 7.05], [-10.93, 5.17, 8.93], [-9.11, 9.03, 8.99], [-9.11, 7.73, 10.82], [-10.94, 6.44, 10.8], [-10.94, 5.16, 12.62], [-9.11, 9.02, 12.62], [-9.11, 7.73, 14.44], [-10.94, 6.44, 14.44], [-10.94, 5.16, 16.27], [-9.11, 9.02, 16.27], [-9.11, 7.73, 18.09], [-10.94, 6.44, 18.09], [-10.93, 5.16, 19.93], [-9.12, 9.0, 19.93], [-9.13, 7.72, 21.77], [-0.03, 6.43, 21.79], [-0.13, 5.02, 23.55], [-9.1, 8.96, 23.66], [-3.45, 8.25, 36.17], [-6.88, 8.24, 35.55], [-6.88, 4.77, 35.33], [-6.88, 1.41, 35.33], [-9.64, 5.61, 35.29], [-9.64, 0.58, 35.29], [-10.35, 8.25, 34.23], [-2.95, 8.25, 32.92], [-8.42, 9.92, 32.96], [-8.42, 6.58, 32.96], [-5.71, 5.67, 32.94], [-5.71, 0.52, 32.94], [-6.45, 8.25, 31.78], [-9.99, 8.25, 30.55], [-4.53, 9.97, 30.56], [-4.53, 6.53, 30.56], [-7.26, 0.51, 30.56], [-7.26, 5.67, 30.56], [-2.59, 8.25, 29.41], [-6.21, 8.15, 28.22], [-6.06, 4.78, 28.2], [-6.02, 1.24, 28.16], [-8.83, 5.69, 28.15], [-8.83, 0.48, 28.22], [-9.48, 8.26, 27.08], [-7.69, 2.99, 25.93], [-7.5, 10.07, 25.9], [-7.62, 6.42, 25.66], [-4.95, 5.57, 25.74], [-10.41, 5.96, 25.73], [-8.92, 3.09, 36.17], [-1.42, 3.09, 35.55], [-1.41, 9.93, 35.33], [-1.41, 6.57, 35.33], [-4.17, 0.45, 35.29], [-4.17, 5.73, 35.29], [-4.88, 3.09, 34.23], [-8.42, 3.09, 32.92], [-2.95, 4.76, 32.96], [-2.95, 1.43, 32.96], [-0.24, 0.51, 32.94], [-0.25, 5.67, 32.94], [-0.99, 3.09, 31.78], [-4.52, 3.09, 30.55], [-9.99, 4.81, 30.56], [-9.99, 1.37, 30.56], [-1.79, 5.67, 30.56], [-1.79, 0.51, 30.56], [-8.05, 3.08, 29.36], [-0.6, 3.09, 27.93], [-0.63, 9.88, 28.18], [-0.67, 6.6, 28.12], [-3.28, 0.65, 28.14], [-3.37, 5.6, 28.2], [-3.99, 3.12, 27.01], [-2.9, 8.33, 26.04], [-2.14, 5.26, 25.72], [-2.1, 1.31, 25.35], [-10.42, 0.46, 25.85], [-4.83, 0.81, 25.63]], "largest_force_eV_per_A": 0.056}, "run_times": ["structure search with the learned potential PET-MAD and D3 (180 atoms): 437 s on 16 vCPUs (AMD EPYC).", "r²SCAN+rVV10 potentials and edges of a bulk crystal in our DFT code (2 atoms): 5 s on 16 vCPUs (Intel Xeon).", "HSE06 band edges of a bulk crystal in our DFT code (2 atoms): 9 s on 16 vCPUs (AMD EPYC).", "r²SCAN+rVV10 relaxation of a slab in our DFT code, 5 runs (60 to 180 atoms): 78 to 681 s each on 16 vCPUs (Intel Xeon).", "r²SCAN+rVV10 single point of a slab in our DFT code, 2 runs (180 atoms): 208 to 253 s each on 60 vCPUs (AMD EPYC).", "r²SCAN+rVV10 single point of a slab in our DFT code, 3 runs (60 to 120 atoms): 104 to 373 s each on 16 vCPUs (Intel Xeon)."]}